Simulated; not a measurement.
{"formula": "FrReF6", "space_group": "R-3m", "property": "magnetic ground state among collinear orders", "method": {"name": "r²SCAN", "program": "dft", "known_error": "On insulators without a U in our tests, it told rightly whether a magnet has a net moment or is an antiferromagnet in 124 of 135, missed measured ordered moments by 0.4 μB on average, and gave an order to 9 of 22 that really have none."}, "notes": ["The moments are spins alone, and a site's is that within a sphere whose radius is about 0.4 of its atom's shortest bond. That holds only a third to three quarters of a 4d or 5d ion's spin.", "The values with spin–orbit coupling rest on a further run, with no atom moved and the spins started along c. All the others leave it out.", "Nearly all the compounds of Fr from which the hull is built are copies of like elements' compounds, so a missing competing phase is likelier than usual.", "The magnetic orders were compared without spin–orbit coupling, which is strong on Re, and can change which is lowest."], "caution": "Some of these results are doubtful; see the notes after them.", "values": {"magnetic_order": "ferromagnetic", "kind_of_order_is_decided_in_this_method": false, "net_moment_μB_per_formula_unit": 2.0, "magnetisation_T": 0.15, "site_moments_μB": {"Re": 0.91, "F": 0.06}, "with_spin_orbit": {"sizes_of_spin_moments_μB": {"Re": 0.88}, "net_spin_moment_μB_per_formula_unit": 1.93}, "without_it_on_the_same_k_points": {"sizes_of_spin_moments_μB": {"Re": 0.91}, "net_spin_moment_μB_per_formula_unit": 2.0}, "list_of_orders_from_another_structure_or_filling": [{"order": "spins opposed in all of the Re–Re pairs at 5.39 Å and none at 5.56 Å", "energy_meV_per_magnetic_atom": -0.1}, {"order": "spins opposed in half of the Re–Re pairs at 5.39 Å and none at 5.56 Å", "energy_meV_per_magnetic_atom": 0.0}, {"order": "parallel spins", "energy_meV_per_magnetic_atom": 0}, {"order": "spins opposed in all of the Re–Re pairs at 5.39 Å and all at 5.56 Å", "energy_meV_per_magnetic_atom": 0.2}]}, "structure": {"cell": {"a": 8.148, "c": 8.246}, "sites": [["Fr", "3a", 0, 0, 0], ["Re", "3b", 0, 0, 0.5], ["F", "18h", 0.108, 0.892, 0.6362]], "relaxed_in": "r²SCAN", "starting_structure": "a guess, made by putting other elements into another crystal's structure, with its cell estimated from like compounds, by learned potentials and a fit to DFT's volumes"}, "ground_state": {"method": "r²SCAN", "program": "dft", "energy_above_hull_meV_per_atom": 0}, "notes_on_the_results": {"notes": ["By their coarse meshes of k-points, the list's energies can be several meV off.", "The runs in the list of orders had another structure, spin state or filling of the orbitals than the ground state, so their energies don't measure the coupling of its spins.", "The lowest orders that were compared lie within 1 meV per magnetic atom of each other, so in this method the crystal would order only below about 10 K, if at all, unless other pairs of spins couple more strongly.", "The magnetic order is undecided, since the lowest states are too close to rank with confidence. One of them has opposed spins and no net moment, and the values are for another.", "No state is clearly lower than this one, of those found from 13 collinear starts. The list's distances and energies, per Re, are from rougher runs with fewer k-points, on one structure close to the final one. With the two compared states relaxed and with the full k-points, the best other state lies 0.1 meV per Re lower. That is so slight that parallel spins are shown by convention. The gap depends on the order: in r²SCAN and on the same k-points, another state, with opposed spins and no net moment, has a gap that is 0.09 eV wider. The list leaves out further states, from +0.3 up.", "Parallel spins gain 111 meV per Re on leaving the crystal's symmetry, under which the electrons share a degenerate level's orbitals equally. That comes from filling some of those orbitals rather than others, together with the distortion, and mostly from the filling if the atoms hardly move.", "A distortion to a lower symmetry strains the crystal by up to 2.0% and shifts atoms by up to 0.02 Å, which is averaged out in the structure that is given.", "Without a U, the gap in r²SCAN of a compound with moments on an open d shell can be several times too narrow."]}}